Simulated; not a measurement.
{"subject": "Segregation of B to the Σ5 (210)[001] symmetric tilt boundary of Rh (fcc)", "series": ["Guests at the Σ5 (210)[001] symmetric tilt boundary of Rh (fcc), in which the guest changes", "B at the grain boundaries of Rh (fcc), in which the boundary changes", "B at the Σ5 (210)[001] symmetric tilt boundary of fcc metals, in which the host changes"], "method": "Plane-wave PAW r²SCAN, at a cutoff of 450 eV, with no spin–orbit coupling, zero-point energy or entropy. The periodic cell has 150 sites and one guest for every 0.81 nm² of the boundary, 8.5 Å from its images. Its size is fixed, and its second boundary, whose atoms are held, is 13.1 Å away. The learned potential PET-MAD proposed forms at the boundary from 62 starts. r²SCAN relaxed 7 of those forms, mostly the likeliest to be lowest. The perfect crystal, in a cell of 108 sites, was searched likewise. The starts had the guest both on sites and in holes, and an atom that it replaces goes to the perfect crystal. A guest beside a vacancy wasn't tried, and a large one may lie lower there. Relaxations ran to 0.015 eV/Å, looser than the program's default, on 5 k-points with a Gaussian smearing of 0.25 eV. Each energy is a single point on 25 k-points, at a smearing of 0.15 eV, with a search for lower electronic states, extrapolated to no smearing. In those the program solves a few k-points and interpolates to the rest, which isn't its default, and the search's trials take a coarser mesh. The other cells' meshes are about as dense. The other methods are such single points on r²SCAN's lowest structures, scaled to their own volume of Rh: PBEsol (360 eV, lengths × 0.9943) and RPBE (360 eV, lengths × 1.0142). Neighbours are an element's atoms up to 1.25 times as far as its nearest. A segregation energy is a form's energy less that of the guest's lowest form in the perfect crystal, so a negative one means that the boundary binds it. Whether the guest would dissolve or precipitate isn't tested.", "known_errors": "In our tests on 14 cases in metals, twice the area moved the lowest segregation energy by 0.04 eV on average (6% of the mean size, and at most 0.20 eV), and the change in the work of separation by 0.05 eV on average (5% of the mean size, and at most 0.39 eV). Harder searches on other potentials found a form over 0.05 eV lower, in the bulk or at the boundary, in none of 40 random cases, and on the faces in 1 of 40.", "lab_check": "This sort missed its lab check, of segregation energies in metals. Differences between guests' enthalpies in one metal were off by 0.43 eV, or 139% of their measured size. The median of three of our higher-energy boundaries stood for a polycrystal. Ours is the lowest site's energy at 0 K, while a measurement is made hot, and averages over many sites.", "clean_boundary": {"method": "r²SCAN", "crystal": "fcc", "sigma": 5, "disorientation_deg": 36.87, "energy_J_m2": 1.457, "excess_volume_A": 0.38, "work_of_separation_J_m2": 4.15, "roomiest_hole_radius_A": 2.2, "roomiest_hole_radius_in_the_bulk_A": 1.9, "repeat_in_coincidence_cells": 1, "found_by": "A search of 1,798 trials on interatomic potentials, ranked by the learned PET-MAD, varied the grains' slide, the boundary's number of atoms and its repeat, at the crystal's composition. r²SCAN relaxed the lowest candidates, and this is the lowest of those that ended soundly, or the simplest that ties with it."}, "in_the_perfect_crystal": [{"form": "interstitial", "r²SCAN": {"nearest_site_of_the_clean_cell_A": 1.9, "guest_to_neighbours_A": {"Rh": [2.03, 2.03, 2.03, 2.03, 2.03, 2.03]}, "guest_Voronoi_volume_A3": 8.3, "largest_move_of_the_host_A": 0.13, "guest_Bader_charge_e": 0.31}}, {"form": "in place of Rh", "r²SCAN": {"site_without_the_guest": {"neighbours": "12 Rh at a mean 2.69 Å", "Voronoi_volume_A3": 13.7}, "guest_off_that_site_A": 1.31, "guest_to_neighbours_A": {"Rh": [2.03, 2.03, 2.03, 2.03, 2.49]}, "guest_Voronoi_volume_A3": 12.1, "largest_move_of_the_host_A": 0.06, "guest_Bader_charge_e": 0.33, "above_the_lowest_eV": 1.23}}], "at_the_boundary": [{"form": "interstitial, on the plane", "such_places_per_nm2": 6.19, "r²SCAN": {"nearest_site_of_the_clean_cell_A": 1.9, "guest_to_neighbours_A": {"Rh": [2.05, 2.05, 2.08, 2.08, 2.18, 2.19]}, "guest_Voronoi_volume_A3": 10.0, "largest_move_of_the_host_A": 0.15, "guest_Bader_charge_e": 0.25, "segregation_energy_eV": -1.2}}, {"form": "interstitial, on the plane", "such_places_per_nm2": 6.19, "r²SCAN": {"nearest_site_of_the_clean_cell_A": 2.14, "guest_to_neighbours_A": {"Rh": [2.12, 2.13, 2.18, 2.33, 2.34, 2.35, 2.35]}, "guest_Voronoi_volume_A3": 10.2, "largest_move_of_the_host_A": 0.11, "guest_Bader_charge_e": 0.15, "segregation_energy_eV": -1.07}}, {"form": "interstitial, 1.7 Å from the plane", "such_places_per_nm2": 6.19, "r²SCAN": {"nearest_site_of_the_clean_cell_A": 1.89, "guest_to_neighbours_A": {"Rh": [2.03, 2.04, 2.04, 2.04, 2.06, 2.14]}, "guest_Voronoi_volume_A3": 8.7, "largest_move_of_the_host_A": 0.17, "guest_Bader_charge_e": 0.26, "segregation_energy_eV": -0.56}}, {"form": "interstitial, 1.8 Å from the plane", "such_places_per_nm2": 6.19, "r²SCAN": {"nearest_site_of_the_clean_cell_A": 1.88, "guest_to_neighbours_A": {"Rh": [2.02, 2.04, 2.04, 2.04, 2.05, 2.13]}, "guest_Voronoi_volume_A3": 8.7, "largest_move_of_the_host_A": 0.15, "guest_Bader_charge_e": 0.26, "segregation_energy_eV": -0.55}}, {"form": "interstitial, 3.5 Å from the plane", "such_places_per_nm2": 6.19, "r²SCAN": {"nearest_site_of_the_clean_cell_A": 1.8, "guest_to_neighbours_A": {"Rh": [2.03, 2.03, 2.04, 2.04, 2.04, 2.11]}, "guest_Voronoi_volume_A3": 8.6, "largest_move_of_the_host_A": 0.26, "guest_Bader_charge_e": 0.3, "segregation_energy_eV": -0.16}}, {"form": "in place of Rh, 1.1 Å from the plane", "such_places_per_nm2": 6.19, "r²SCAN": {"site_without_the_guest": {"neighbours": "10 Rh at a mean 2.64 Å", "Voronoi_volume_A3": 14.3}, "guest_off_that_site_A": 0.43, "guest_to_neighbours_A": {"Rh": [2.07, 2.21, 2.22, 2.23, 2.26]}, "guest_Voronoi_volume_A3": 11.1, "largest_move_of_the_host_A": 0.7, "guest_Bader_charge_e": 0.19, "segregation_energy_eV": -0.08}}], "lowest_form": {"segregation_energy_eV": {"r²SCAN": -1.2, "PBEsol": -1.27, "RPBE": -1.04}, "agreement": "The methods agree on the sign. In r²SCAN, PBEsol and RPBE the boundary binds the guest. They span 0.23 eV, or 18% of the largest."}, "cohesion": {"method": "The cell is parted at the weakest cut that was found for the clean boundary (others may be as weak) by 13 Å of vacuum, with a dipole correction, and relaxed. The change in the work of separation is the guest's energy on the faces less that in its lowest form at the boundary (Rice and Wang's measure), so a positive one strengthens it and a negative one embrittles it. This is ideal brittle parting, with no plasticity, and it matters only as far as the guest gathers there. r²SCAN relaxed 3 of the potential's forms on the faces.", "lab_check": "This sort passed its lab check, of the sign of a guest's effect on cohesion in metals. Most of those measurements are loose, and the size of the change is unchecked.", "doubts": ["Some of these results are doubtful; see the notes after them."], "with_the_guest_in_its_lowest_form_on_or_just_under_either_face": {"form": "in place of Rh, 1.1 Å beneath the outermost plane of a face, though open to the vacuum", "r²SCAN": {"site_without_the_guest": {"neighbours": "6 Rh at a mean 2.62 Å"}, "guest_off_that_site_A": 1.25, "guest_to_neighbours_A": {"Rh": [2.01, 2.01, 2.04, 2.05, 2.4]}, "largest_move_of_the_host_A": 0.13, "guest_Bader_charge_e": 0.26, "change_in_work_function_eV": 0.04, "segregation_energy_eV": -0.99}, "change_in_work_of_separation_eV_per_guest": {"r²SCAN": 0.21, "PBEsol": 0.25, "RPBE": 0.27}, "at_this_coverage": {"r²SCAN": {"J_m2": 0.04, "percent_of_the_clean_work": 1.0}}, "agreement": "The methods agree on the sign. In r²SCAN, PBEsol and RPBE it raises the work of separation of the boundary. They span 0.06 eV, or 22% of the largest."}, "with_the_guest_left_where_that_cut_finds_it": {"form": "added, 0.3 Å beyond the outermost plane of a face", "r²SCAN": {"guest_to_neighbours_A": {"Rh": [1.98, 1.98, 2.05, 2.1]}, "largest_move_of_the_host_A": 0.12, "guest_Bader_charge_e": 0.29, "change_in_work_function_eV": 0.18, "segregation_energy_eV": -0.77}, "change_in_work_of_separation_eV_per_guest": {"r²SCAN": 0.44, "PBEsol": 0.46, "RPBE": 0.47}, "at_this_coverage": {"r²SCAN": {"J_m2": 0.09, "percent_of_the_clean_work": 2.1}}, "agreement": "The methods agree on the sign. In r²SCAN, PBEsol and RPBE it raises the work of this parting, which isn't the easiest. They span 0.03 eV, or 6% of the largest."}, "notes_on_the_results": {"doubts": ["In r²SCAN, on the faces, the cell without the guest is magnetic, which may be an artefact."]}}, "structure": {"about": "The lowest form at the boundary, relaxed in r²SCAN, in Å, from the guest outwards. The boundary is normal to z.", "cell": [[9.502, -4.249, 0.0], [0.0, 8.498, 0.0], [0.0, 0.0, 26.248]], "atoms": "B 0.00 0.00 0.00; Rh 2.05 0.05 0.00; Rh -2.05 0.05 0.00; Rh 0.00 -0.79 -1.92; Rh 0.00 -0.81 1.92; Rh 0.00 1.81 1.21; Rh 0.00 1.83 -1.21; Rh 1.92 -2.49 -1.19; Rh -1.92 -2.49 -1.19; Rh 1.92 -2.52 1.19; Rh -1.92 -2.52 1.19; Rh 1.91 0.93 2.77; Rh -1.91 0.93 2.77; Rh 1.91 0.96 -2.78; Rh -1.91 0.96 -2.78; Rh 0.00 -4.19 0.00; Rh 0.00 -3.31 -2.74; Rh 3.80 -0.76 -1.87; Rh -3.81 -0.76 -1.87; Rh -3.80 -0.78 1.86; Rh 3.81 -0.78 1.86; Rh 0.00 -3.34 2.74; Rh 3.81 1.75 1.20; Rh -3.81 1.75 1.20; Rh 3.81 1.78 -1.20; Rh -1.91 3.47 1.85; Rh -3.81 1.78 -1.20; Rh -1.91 3.49 -1.85; Rh 1.90 -1.57 -3.63; Rh -1.90 -1.57 -3.63; Rh 1.90 -1.61 3.63; Rh -1.90 -1.61 3.63; Rh 0.00 0.09 4.45; Rh 0.00 0.12 -4.46; Rh 0.00 2.64 3.66; Rh 0.00 2.67 -3.66; Rh 1.91 -5.00 -1.85; Rh 3.81 -4.20 0.00; Rh 1.91 -5.03 1.85; Rh 3.80 -3.30 -2.75; Rh -3.81 4.30 0.00; Rh 3.80 -3.33 2.75; Rh 0.00 -2.43 -5.30; Rh 0.00 -2.47 5.30; Rh 3.80 0.08 4.44; Rh -3.80 0.08 4.44; Rh 3.80 0.11 -4.44; Rh -3.80 0.11 -4.44; Rh -3.80 2.64 3.64; Rh -3.80 2.68 -3.64; Rh 1.90 1.78 5.31; Rh -1.90 1.78 5.31; Rh 1.90 1.82 -5.31; Rh -1.90 1.82 -5.31; Rh 1.90 -4.13 -4.44; Rh 1.90 -4.17 4.44; Rh -1.90 4.33 4.43; Rh -1.90 4.36 -4.44; Rh 1.90 -0.73 -6.18; Rh -1.90 -0.73 -6.18; Rh 1.90 -0.78 6.18; Rh -1.90 -0.78 6.18; Rh 3.80 -2.43 -5.30; Rh -3.80 -2.43 -5.30; Rh 3.80 -2.47 5.30; Rh -3.80 -2.47 5.30; Rh -3.80 5.17 2.75; Rh -3.81 5.20 -2.75; Rh 0.00 0.92 6.98; Rh 0.00 0.96 -6.98; Rh 0.00 3.48 6.19; Rh 0.00 3.52 -6.19; Rh 3.80 -5.82 -3.64; Rh 3.80 -5.86 3.64; Rh 1.90 -3.29 -6.97; Rh -1.90 -3.29 -6.97; Rh 1.90 -3.34 6.97; Rh -1.90 -3.34 6.97; Rh 3.80 0.91 6.97; Rh -3.80 0.91 6.97; Rh 3.80 0.96 -6.97; Rh -3.80 0.96 -6.97; Rh 0.00 -1.59 -7.85; Rh 0.00 -1.64 7.85; Rh -3.80 3.48 6.18; Rh -3.80 3.52 -6.18; Rh -1.90 2.61 7.85; Rh 1.90 2.61 7.85; Rh 1.90 2.66 -7.85; Rh -1.90 2.66 -7.85; Rh 3.80 -4.98 -6.18; Rh 3.80 -5.02 6.18; Rh 3.80 -1.59 -7.85; Rh -3.80 -1.59 -7.85; Rh 3.80 -1.64 7.85; Rh -3.80 -1.64 7.85; Rh 1.90 0.11 -8.71; Rh 1.90 0.06 8.72; Rh -1.90 0.11 -8.71; Rh -1.90 0.06 8.72; Rh 0.00 -4.13 -8.72; Rh 0.00 1.74 9.51; Rh 0.00 -4.19 8.72; Rh 0.00 1.80 -9.51; Rh 1.90 -2.45 -9.51; Rh -1.90 -2.45 -9.51; Rh -1.90 -2.51 9.51; Rh 1.90 -2.51 9.51; Rh 3.80 -4.14 -8.71; Rh 3.80 1.74 9.51; Rh -3.80 1.74 9.51; Rh 3.80 -4.19 8.71; Rh 3.80 1.80 -9.51; Rh -3.80 1.80 -9.51; Rh 0.00 -0.73 -10.39; Rh 0.00 -0.78 10.40; Rh -3.80 4.31 8.71; Rh -3.80 4.36 -8.71; Rh 3.80 -0.73 -10.40; Rh -3.80 -0.73 -10.40; Rh 3.80 -0.78 10.40; Rh -3.80 -0.78 10.40; Rh -1.90 3.47 10.40; Rh -1.90 3.52 -10.40; Rh 1.90 0.92 11.29; Rh -1.90 0.92 11.29; Rh 1.90 0.97 -11.30; Rh -1.90 0.97 -11.30; Rh 1.90 -4.98 -10.40; Rh 1.90 -5.03 10.40; Rh 0.00 -3.28 -11.30; Rh 0.00 -3.33 11.29; Rh 1.90 -1.54 -11.94; Rh -1.90 -1.54 -11.94; Rh 1.90 -1.61 11.94; Rh -1.90 -1.61 11.94; Rh 0.00 2.64 11.94; Rh 0.00 2.71 -11.94; Rh 3.80 -3.28 -11.30; Rh 3.80 -3.33 11.29; Rh -3.80 2.64 11.94; Rh -3.80 2.71 -11.94; Rh -3.80 5.17 11.29; Rh -3.80 5.22 -11.30; Rh 0.00 0.11 -13.12; Rh 3.80 0.11 -13.12; Rh -3.80 0.11 -13.12; Rh 3.80 -5.79 -11.94; Rh 3.80 -5.86 11.94; Rh 1.90 -4.14 -13.12; Rh -1.90 4.36 -13.12"}, "run_times": ["relaxations with the learned potential PET-MAD, which propose the guest's sites, 3 runs (108 to 150 atoms): 91 to 395 s each on 16 vCPUs (AMD EPYC).", "r²SCAN relaxation, 3 runs (108 to 109 atoms): 100 to 227 s each on 8 vCPUs (AMD EPYC).", "r²SCAN single point, with a search for lower electronic states, in the DFT code, 3 runs (108 to 150 atoms): 33 to 62 s each on one H200.", "r²SCAN single point, with a search for lower electronic states, in the DFT code, 2 runs (109 to 150 atoms): 34 to 241 s each on one H100.", "PBEsol stresses of the perfect crystal, for its lattice, in the DFT code (1 atoms): 6 s on 16 vCPUs (AMD EPYC).", "PBEsol single point, with a search for lower electronic states, in the DFT code, 2 runs (108 to 109 atoms): 144 to 432 s each on 8 vCPUs (AMD EPYC).", "RPBE stresses of the perfect crystal, for its lattice, in the DFT code (1 atoms): 5 s on 16 vCPUs (AMD EPYC).", "RPBE single point, with a search for lower electronic states, in the DFT code, 2 runs (108 to 109 atoms): 247 to 432 s each on 8 vCPUs (AMD EPYC).", "r²SCAN relaxation, 7 runs (150 to 151 atoms): 11 to 33 s each on one H200.", "r²SCAN relaxation, 4 runs (150 to 151 atoms): 14 to 18 s each on one H100.", "r²SCAN single point, with a search for lower electronic states, in the DFT code, 6 runs (150 to 151 atoms): 1,325 to 2,051 s each on 16 vCPUs (AMD EPYC, Intel Xeon).", "PBEsol single point, with a search for lower electronic states, in the DFT code, 2 runs (150 to 151 atoms): 38 to 42 s each on one H200.", "PBEsol single point, with a search for lower electronic states, in the DFT code (150 atoms): 1,067 s on 16 vCPUs (Intel Xeon).", "RPBE single point, with a search for lower electronic states, in the DFT code, 2 runs (150 to 151 atoms): 29 to 35 s each on one H200.", "RPBE single point, with a search for lower electronic states, in the DFT code (150 atoms): 758 s on 16 vCPUs (AMD EPYC).", "r²SCAN relaxation, 4 runs (149 to 151 atoms): 897 to 1,379 s each on 16 vCPUs (AMD EPYC, Intel Xeon).", "r²SCAN relaxation, in which at least one calculation stopped for want of memory: 1,899 s on 16 vCPUs (Intel Xeon).", "r²SCAN relaxation (151 atoms): 795 s on 32 vCPUs (AMD EPYC).", "r²SCAN single point, with a search for lower electronic states, in the DFT code, 3 runs (150 to 151 atoms): 3,092 to 6,316 s each on 32 vCPUs (AMD EPYC, Intel Xeon).", "PBEsol single point, with a search for lower electronic states, in the DFT code, 2 runs (150 to 151 atoms): 933 to 1,227 s each on 32 vCPUs (AMD EPYC 9755).", "RPBE single point, with a search for lower electronic states, in the DFT code (150 atoms): 773 s on 32 vCPUs (Intel Xeon).", "RPBE single point, with a search for lower electronic states, in the DFT code (151 atoms): 40 s on one H100."]}